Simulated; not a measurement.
{"series": "Paramagnetic pairs with an interstitial O in 4H-SiC, at the charge +2", "what_changes": "its partner (a small v is a vacancy)", "about": "These values are gathered from the members' own records, and the series may have further members that aren't given here. A pair of members is compared in the methods that have both. The methods disagree on it if two put it in opposite orders, each by more than any stated margin, and it's otherwise too close to tell if one is within that margin. Signs are counted likewise. A percentage is null where the mean size is within the margin. Agreement between methods doesn't show that they're right.", "quantities": [{"quantity": "the principal hyperfine coupling of ¹³C, for the shell and along the axis where it's largest in HSE06, in MHz", "methods_and_checks": ["These are calculated by DFT in VASP, in HSE06, a dielectric-dependent PBE0, r²SCAN and PBEsol, all at HSE06's static structure, with no spin–orbit coupling. Even in the hybrids, a small isotropic part can be off by tens of per cent or more for that reason, as each record's tests on radicals show. Each cell has one k-point. For the same spin density a coupling goes as 1/S. Against measured couplings, HSE06's median error in size was 7% for nuclei other than transition-metal guests' own, which passed our check, and 39% for those, which missed it: d³ and d⁵ ions were too small, and the d⁷ and d⁸ ions of Co, Ni and Cu too large."], "members": [{"member": "B_C, S = 1/2", "note": "on the quasi-cubic site of C", "HSE06": 20.3, "DD-PBE0": 19.3, "r²SCAN": 23.3, "PBEsol": 17.1}, {"member": "N_i, S = 1/2", "HSE06": -26.0, "DD-PBE0": -24.7, "PBEsol": -19.3}]}, {"quantity": "the principal hyperfine coupling of ²⁹Si, for the shell and along the axis where it's largest in HSE06, in MHz", "methods_and_checks": ["These are calculated by DFT in VASP, in HSE06, a dielectric-dependent PBE0, r²SCAN and PBEsol, all at HSE06's static structure, with no spin–orbit coupling. Even in the hybrids, a small isotropic part can be off by tens of per cent or more for that reason, as each record's tests on radicals show. Each cell has one k-point. For the same spin density a coupling goes as 1/S. Against measured couplings, HSE06's median error in size was 7% for nuclei other than transition-metal guests' own, which passed our check, and 39% for those, which missed it: d³ and d⁵ ions were too small, and the d⁷ and d⁸ ions of Co, Ni and Cu too large."], "members": [{"member": "B_C, S = 1/2", "note": "on the quasi-cubic site of C", "HSE06": -53.9, "DD-PBE0": -52.6, "r²SCAN": -58.6, "PBEsol": -53.7}, {"member": "N_i, S = 1/2", "HSE06": -68.5, "DD-PBE0": -68.5, "r²SCAN": -72.9, "PBEsol": -69.0}], "agreement": {"margin": 1.0, "all methods": {"on_each_member's_sign": {"agree": 2, "disagree": 0}, "on_each_pair's_order": {"agree": 1, "disagree": 0}}, "DD-PBE0 against HSE06": {"on_each_member's_sign": {"agree": 2, "disagree": 0}, "on_each_pair's_order": {"agree": 1, "disagree": 0}, "mean_difference": 0.65, "mean_absolute_difference_as_percent_of_the_mean_size": 1.1, "mean_absolute_difference_in_changes_between_members_as_percent_of_their_mean_size": 8.9}, "r²SCAN against HSE06": {"on_each_member's_sign": {"agree": 2, "disagree": 0}, "on_each_pair's_order": {"agree": 1, "disagree": 0}, "mean_difference": -4.55, "mean_absolute_difference_as_percent_of_the_mean_size": 7.4, "mean_absolute_difference_in_changes_between_members_as_percent_of_their_mean_size": 2.1}, "PBEsol against HSE06": {"on_each_member's_sign": {"agree": 2, "disagree": 0}, "on_each_pair's_order": {"agree": 1, "disagree": 0}, "mean_difference": -0.15, "mean_absolute_difference_as_percent_of_the_mean_size": 0.6, "mean_absolute_difference_in_changes_between_members_as_percent_of_their_mean_size": 4.8}}}]}